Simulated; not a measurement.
{"series": "Adsorption of compounds of Al on aminated monoclinic HfO₂(001), with 3.8 bridging NH₂ and 3.8 bridging OH per nm², beyond DFT", "what_changes": "the ligands", "about": "These values are gathered from the members' own records, and the series may have further members that aren't given here. A pair of members is compared in the methods that have both. The methods disagree on it if two put it in opposite orders, each by more than any stated margin, and it's otherwise too close to tell if one is within that margin. Signs are counted likewise. A percentage is null where the mean size is within the margin. Agreement between methods doesn't show that they're right.", "quantities": [{"quantity": "adsorption energy, in eV", "methods_and_checks": ["Plane-wave PAW DFT, with one adsorbate in a periodic slab's cell. A learned potential proposed the poses, r²SCAN+rVV10 relaxed the best, and the other functionals took its lowest structure, which they relaxed again on metals and left as it was elsewhere, so another form may be lower in them. Each value is for the lowest structure found in which the adsorbate stays whole, counted from the clean slab and the free adsorbate, and is negative for binding. A member that reacted in every start, or in effect in its lowest structure, is missing. Reactions weren't searched for and no barrier was calculated, so a member with no remark on a lower product may be only metastable too. Members can also differ in their cell, as each one's coverage shows, and unlike surfaces in their slab's thickness and in how fully they're ended. The methods beyond DFT are single points on r²SCAN+rVV10's structures. The RPA takes the whole slab and PBEsol's orbitals, and rSE adds renormalised single excitations. A CCSD(T)-corrected value is RPA+rSE's on the slab, or failing that r²SCAN+rVV10's, plus CCSD(T)'s difference from it on a capped cluster."], "members": [{"member": "AlCl3", "note": "0.9 per nm²; Al bonded to the surface's O at 1.79 Å, hydrogen-bonded; counted from a metastable form of the clean slab; counted from the monomer, though its vapour can be largely dimers; in r²SCAN+rVV10 its class is unchecked against measurements; in RPA+rSE its class is unchecked against measurements", "RPA+rSE": -2.49, "RPA": -2.31, "r²SCAN+rVV10": -2.59, "rev-vdW-DF2": -2.23, "RPBE-D3": -2.18, "HSE06-D3": -2.8, "ωB97M-V": -2.66}, {"member": "AlMe2Cl", "note": "0.9 per nm²; Al bonded to the surface's O at 1.84 Å, hydrogen-bonded; counted from a metastable form of the clean slab; counted from the monomer, though its vapour can be largely dimers; in r²SCAN+rVV10 its class is unchecked against measurements; in RPA+rSE its class is unchecked against measurements", "RPA+rSE": -2.05, "RPA": -1.84, "r²SCAN+rVV10": -2.1, "rev-vdW-DF2": -1.75, "RPBE-D3": -1.69, "HSE06-D3": -2.25, "ωB97M-V": -2.17}, {"member": "AlMe3", "note": "0.9 per nm²; Al bonded to the surface's O at 1.89 Å; counted from a metastable form of the clean slab; counted from the monomer, though its vapour can be largely dimers; in r²SCAN+rVV10 its class is unchecked against measurements; in RPA+rSE its class is unchecked against measurements", "RPA+rSE": -1.54, "RPA": -1.32, "r²SCAN+rVV10": -1.62, "rev-vdW-DF2": -1.3, "RPBE-D3": -1.33, "HSE06-D3": -1.73, "ωB97M-V": -1.66}], "agreement": {"margin": 0.05, "all methods": {"on_each_member's_sign": {"agree": 3, "disagree": 0}, "on_each_pair's_order": {"agree": 3, "disagree": 0}}, "RPA against RPA+rSE": {"on_each_member's_sign": {"agree": 3, "disagree": 0}, "on_each_pair's_order": {"agree": 3, "disagree": 0}, "mean_difference": 0.203, "mean_absolute_difference_as_percent_of_the_mean_size": 10.0, "mean_absolute_difference_in_changes_between_members_as_percent_of_their_mean_size": 4.2}, "r²SCAN+rVV10 against RPA+rSE": {"on_each_member's_sign": {"agree": 3, "disagree": 0}, "on_each_pair's_order": {"agree": 3, "disagree": 0}, "mean_difference": -0.0767, "mean_absolute_difference_as_percent_of_the_mean_size": 3.8, "mean_absolute_difference_in_changes_between_members_as_percent_of_their_mean_size": 5.3}, "rev-vdW-DF2 against RPA+rSE": {"on_each_member's_sign": {"agree": 3, "disagree": 0}, "on_each_pair's_order": {"agree": 3, "disagree": 0}, "mean_difference": 0.267, "mean_absolute_difference_as_percent_of_the_mean_size": 13.2, "mean_absolute_difference_in_changes_between_members_as_percent_of_their_mean_size": 6.3}, "RPBE-D3 against RPA+rSE": {"on_each_member's_sign": {"agree": 3, "disagree": 0}, "on_each_pair's_order": {"agree": 3, "disagree": 0}, "mean_difference": 0.293, "mean_absolute_difference_as_percent_of_the_mean_size": 14.5, "mean_absolute_difference_in_changes_between_members_as_percent_of_their_mean_size": 15.8}, "HSE06-D3 against RPA+rSE": {"on_each_member's_sign": {"agree": 3, "disagree": 0}, "on_each_pair's_order": {"agree": 3, "disagree": 0}, "mean_difference": -0.233, "mean_absolute_difference_as_percent_of_the_mean_size": 11.5, "mean_absolute_difference_in_changes_between_members_as_percent_of_their_mean_size": 12.6}, "ωB97M-V against RPA+rSE": {"on_each_member's_sign": {"agree": 3, "disagree": 0}, "on_each_pair's_order": {"agree": 3, "disagree": 0}, "mean_difference": -0.137, "mean_absolute_difference_as_percent_of_the_mean_size": 6.7, "mean_absolute_difference_in_changes_between_members_as_percent_of_their_mean_size": 5.3}}}]}